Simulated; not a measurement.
{"property": "local vibrational modes of a defect", "host": "zinc-blende GaP", "formula": "GaP", "defect": "N on a site of P paired with a vacancy of P", "symbol": "N_P–v_P", "charge": "+3", "space_group_of_the_host": "F-43m", "series": ["Local modes of N on a site of P paired with another defect, in zinc-blende GaP", "Local modes of N_P–v_P in zinc-blende GaP, by charge", "Local modes of N_P–v_P(+3) across hosts"], "method": "Every value is calculated by DFT, and not measured, in the plane-wave PAW program VASP 6.6.1, and is in the meta-GGA r²SCAN unless it's under another method's name. The cell has 64 sites, on the lattice of r²SCAN in our DFT code, with a shifted 2×2×2 k-mesh, a cutoff of 500 eV and the PAW files Ga_d_GW, N_GW_new and P_GW. Its charge has a uniform background, and its forces no correction for that. Each run began with a rough one in PBEsol, from neutral atoms, whose mismatch in charge can set off a BRMIX warning there. The form and spin that it starts from were the lowest at this charge in HSE06, in a search of many sites, shapes and spins in our DFT code, on an earlier build, in which this charge is stable for some Fermi levels. That leaves out states whose carrier spreads into the host's bands. Such a search misses a lower form in about 4% of cases. r²SCAN relaxed that start, and moved the light atom (N#1) by ±0.02 Å along three axes. The other force constants began as the perfect supercell's in r²SCAN, with guessed springs for new bonds. Those that a local mode needs were then calculated, by further moves along it, until at least 95% of it lay along calculated moves. That analysis is by our own code. To compare methods, r²SCAN, the screened hybrid HSE06 and the GGAs PBEsol and RPBE were each set to relax the defect in a cell of 64 sites with one k-point, and to move it there along the highest of those modes, up to three (only the highest of a degenerate set), allowing for a small change in their shape. All keep that one lattice. Each method's own would change its values. There is no dispersion term, spin–orbit coupling, temperature or zero-point expansion of the lattice.", "lab_check": "For modes of heavier atoms, r²SCAN passed a check against 45 measured lines in semiconductors, with none in an oxide. It found no mode for one. Its harmonic values of the rest were 2.0% off on average and 9% at worst, and its changes between defects in one host were 8% off, with the right sign in 269 of the 270 that were over 3%. HSE06 was about 2% off, and PBEsol and RPBE 3 to 4% too low. Over both H and heavier atoms, 45 isotope shifts were 4.6% off. Most of the measured lines were read in abstracts, reviews and tables, and no mode in a gap of the host's bands was among them.", "known_error": "No larger cell was tried in this host. In silicon, a cell of this size with this k-mesh mostly gave wavenumbers up to 3% lower than one of 216 sites, and another structure for H beside Pt or Ag. Harder PAW files at 950 eV changed 115 defects' modes by 0.5% on average and 7% at most. Moving every atom changed three defects' by at most 0.2%. A mode near a band's edge can count as local in one cell and not in another, and one can be missed if it's weakly localised, above all in a gap, or if it lies mostly on a displaced neighbour. Under 1,000 cm⁻¹ HSE06's values, which come from its forces, are now and then rough. ", "definitions": "A local mode here lies outside the perfect crystal's phonon bands (over 1% above their top, or in a gap and 2.5% clear of them), and has at least 30% of its kinetic energy on the light atoms and their neighbours. The defect's other atoms may have modes of their own, which are given apart, and only where they were calculated and lie over 2% above the bands. The point group is that of the atoms within about 3 Å of the defect, to 0.05 Å. Modes that it makes degenerate are given as one, at their mean, since the cell's shape and its k-points can split them, and can lower the point group too. Wavenumbers are harmonic unless they're called anharmonic, and are for each element's commonest isotope. Whether a mode shows in infrared absorption or Raman scattering isn't calculated. A light atom's force constants and own wavenumbers are with every other atom held, along its three principal axes, and aren't lines of a spectrum. Its quartiles are those of the wavenumbers among which its kinetic energy along that axis is shared once all atoms move. Inside the host's bands these are rough, since they rest mostly on the perfect crystal's force constants, and are no sharp lines. A small v is a vacancy.", "notes": ["In the search this charge was not stable in r²SCAN, so it may not occur in equilibrium."], "structure_in_r²SCAN": {"shape": "One N lies on a 4-fold site of P, with 4 Ga at 1.95 to 2.10 Å. A 4-fold site of P is empty, 3.94 Å from the N.", "point_group": "Cs", "atoms_Å": {"N#1": "0.000 0.000 0.000", "Ga#2": "-0.953 -1.415 -0.953", "Ga#3": "1.177 1.191 -1.225", "Ga#4": "-1.226 1.192 1.176", "Ga#5": "1.219 -1.206 1.220"}, "largest_force_left_eV/Å": 0.004}, "electrons_in_r²SCAN": {"net_spin_μB": 0, "least_gap_within_one_spin_at_the_k_point_eV": 1.26, "energies_of_other_net_spins_above_it_unrelaxed_with_64_sites_and_one_k_point_eV": {"2 μB": 1.24}}, "top_of_the_host's_phonon_bands_in_r²SCAN": "398 cm⁻¹, from the force constants of a perfect cell of 216 sites. Those lack the long-range field of the longest longitudinal optical waves, which may lie higher, or in a gap. Without that field a gap among the optical bands can also close, and a mode in it then isn't listed.", "local_modes": [{"r²SCAN_wavenumber_cm⁻¹": 564, "degeneracy": 1, "lies": "42% above the host's phonon bands", "motion": "It mainly stretches Ga#2–N#1.", "shares_of_its_kinetic_energy": {"N#1": 0.91, "Ga#2": 0.07}, "moves_for_a_longest_of_1": {"N#1": "0.39 0.83 0.39", "Ga#2": "-0.06 -0.09 -0.06"}, "changes_of_bonds_with_those_moves": {"N#1–Ga#2": 1.11, "N#1–Ga#4": -0.49, "N#1–Ga#3": -0.48}, "direction_of_N#1's_move": "21° from a ⟨111⟩ direction", "isotopes_in_r²SCAN": [{"change": "¹⁵N in place of ¹⁴N at N#1", "wavenumber_cm⁻¹": 547, "shift_cm⁻¹": -17.3}], "by_method_with_64_sites_and_one_k_point_cm⁻¹": {"r²SCAN": 573, "HSE06": 582, "PBEsol": 553, "RPBE": 556}, "methods'_range_as_%_of_their_mean": 5.2}, {"r²SCAN_wavenumber_cm⁻¹": 478, "degeneracy": 1, "lies": "20% above the host's phonon bands", "shares_of_its_kinetic_energy": {"N#1": 0.9}, "moves_for_a_longest_of_1": {"N#1": "-0.71 0.00 0.71", "Ga#3": "0.04 0.01 -0.04", "Ga#4": "0.04 -0.01 -0.04"}, "changes_of_bonds_with_those_moves": {"N#1–Ga#4": -0.87, "N#1–Ga#3": 0.87}, "direction_of_N#1's_move": "0° from a ⟨110⟩ direction", "isotopes_in_r²SCAN": [{"change": "¹⁵N in place of ¹⁴N at N#1", "wavenumber_cm⁻¹": 464, "shift_cm⁻¹": -14.4}], "by_method_with_64_sites_and_one_k_point_cm⁻¹": {"r²SCAN": 484, "HSE06": 487, "PBEsol": 476, "RPBE": 480}, "methods'_range_as_%_of_their_mean": 2.3}, {"r²SCAN_wavenumber_cm⁻¹": 432, "degeneracy": 1, "lies": "9% above the host's phonon bands", "shares_of_its_kinetic_energy": {"N#1": 0.83}, "moves_for_a_longest_of_1": {"N#1": "-0.58 0.57 -0.58", "Ga#2": "0.04 0.00 0.04", "Ga#5": "0.03 -0.03 0.03"}, "changes_of_bonds_with_those_moves": {"N#1–Ga#2": -0.19, "N#1–Ga#4": -0.37, "N#1–Ga#3": -0.37, "N#1–Ga#5": 1.05}, "direction_of_N#1's_move": "1° from a ⟨111⟩ direction", "isotopes_in_r²SCAN": [{"change": "¹⁵N in place of ¹⁴N at N#1", "wavenumber_cm⁻¹": 421, "shift_cm⁻¹": -11.6}], "by_method_with_64_sites_and_one_k_point_cm⁻¹": {"r²SCAN": 427, "HSE06": 429, "PBEsol": 408, "RPBE": 422}, "methods'_range_as_%_of_their_mean": 4.8}], "light_atoms_in_r²SCAN": [{"atom": "N#1", "neighbours_Å": {"Ga#2": 1.954, "Ga#4": 2.075, "Ga#3": 2.075, "Ga#5": 2.104}, "principal_axes": [{"axis": "0.39 0.84 0.39", "force_constant_eV/Å²": 15.1, "own_wavenumber_cm⁻¹": 542, "quartiles_cm⁻¹": [560, 560, 560]}, {"axis": "0.71 0.00 -0.71", "force_constant_eV/Å²": 11.0, "own_wavenumber_cm⁻¹": 462, "quartiles_cm⁻¹": [480, 480, 480]}, {"axis": "0.59 -0.55 0.59", "force_constant_eV/Å²": 8.87, "own_wavenumber_cm⁻¹": 415, "quartiles_cm⁻¹": [430, 430, 430]}]}], "bonds_by_method_with_64_sites_and_one_k_point_Å": {"N#1–Ga#2": {"r²SCAN": 1.952, "HSE06": 1.944, "PBEsol": 1.951, "RPBE": 1.961}}, "host_crystal": {"primitive_cell_Å": ["2.7260 -2.7260 0.0000", "-2.7260 0.0000 -2.7260", "2.7260 2.7260 0.0000"], "supercell_matrices": {"64 sites": [[-2, -4, -2], [-2, 0, 2], [-2, 0, -2]]}}, "run_times": ["r²SCAN relaxation, force constants and local modes, in VASP, in the small cell, on a 2×2×2 k-mesh (63 atoms): 2,699 s on 32 vCPUs (AMD EPYC).", "r²SCAN relaxation and displacements, in VASP, in the small cell (63 atoms): 1,460 s on 16 vCPUs (AMD EPYC).", "HSE06 relaxation and displacements, in VASP, in the small cell (63 atoms): 2,650 s on 32 vCPUs (AMD EPYC).", "PBEsol relaxation and displacements, in VASP, in the small cell (63 atoms): 505 s on 16 vCPUs (AMD EPYC).", "RPBE relaxation and displacements, in VASP, in the small cell (63 atoms): 520 s on 16 vCPUs (Intel Xeon).", "r²SCAN single point at another spin, in VASP, in the small cell (63 atoms): 150 s on 16 vCPUs (AMD EPYC)."]}